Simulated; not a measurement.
{"material": "Ia-3 Dy₂O₃(110) on Pm-3m LaAlO₃(110)", "family": "junctions of semiconductors and insulators", "design": {"substrate": "LaAlO3 Pm-3m", "film": "Dy2O3", "fit": 1}, "method": "One abrupt interface between two stoichiometric slabs in vacuum, at 0 K, with the film strained to the substrate. Indices are on the axes of each space group's standard setting. Each crystal was relaxed beforehand in r²SCAN+rVV10 in VASP. The learned potential PET-MAD ranked its faces and endings, and with D3 chose the arrangement, and but for magnetic metals and some other magnets set the film's thinning and inner displacements and each slab's far face, which DFT holds as they are. r²SCAN+rVV10 in our DFT code (PAW, 480 eV, dipole correction) relaxed up to 6 Å on each side of the interface, and the same atoms of each slab alone, for up to three pairs of endings. The values are those of the pair with the highest work of separation less the cost of its two cuts, which is the potential's less what the bare slabs gain in DFT. Band edges are those of the unstrained bulk crystals in HSE06, plus any spin–orbit shift from r²SCAN in VASP, lined up by the atoms' potentials in each slab's middle, and followed to the interface along any field there.", "check_against_measurements": {"summary": "The valence offsets were compared with published measurements on 103 pairs, whatever face was measured, and the conduction offsets on 40, many of them derived from measured gaps. They were 0.91 and 0.93 eV off (root mean square). Half of the valence offsets were within 0.38 eV, but 19 missed by over 1 eV, and the worst by 3.9 eV. Sorted afterwards, those with a face that is said to be made neutral by a partly filled plane, or with a warning of a field, did no better than predicting no change, and those with a gap of over 6 eV were about 1.2 eV off. The work and the dipole are unchecked. About a fifth of the library was added after this comparison: most of its magnets, ordered alloys and semimetals, every crystal of over 24 atoms, and those with Pr, Nd or a noble gas.", "properties": {"valence offset": {"bar": "missed, with a mean error in a change of 0.92 eV, against a bar of 0.35 and 1.76 for predicting no change", "least_change_taken_as_resolved": "0.95 eV"}, "conduction offset": {"bar": "missed, with a mean error in a change of 0.70 eV, against a bar of 0.35 and 1.42 for predicting no change", "least_change_taken_as_resolved": "0.95 eV"}}}, "known_limit": "Where our DFT code holds a lanthanide's 4f shell in the core, it uses pslibrary's PAW files with an added f projector. That projector was set by agreement with VASP, so a repeat in VASP isn't wholly independent.", "warnings": ["The 4f electrons of Dy are held in the core, as for a trivalent atom, by pslibrary's PAW files with an added f projector that was set by agreement with VASP.", "Only those faces of Dy₂O₃ that have small cells were tried, so it may have one of lower energy.", "Nothing tests how far the two crystals would react in time, or whether this interface could be grown. Other faces, endings or oxygen contents can give very different values."], "caution": "Some of these results are doubtful; see the notes after them.", "substrate": {"formula": "LaAlO3", "space_group": "Pm-3m", "lattice_lengths_A": [3.775, 3.775, 3.775], "face": "(110)", "cells_in_the_ending": 1, "outer_planes_before_relaxing": "O, LaAlO at 1.3 Å, O₂ at 2.7 Å (the cut goes through a plane of O₂, and leaves it partly filled, with O)", "on_the_relaxed_bare_face": "each element's outermost atom lies at a depth of 0.0 Å for O, 0.9 Å for La and 1.1 Å for Al", "hse06_gap_eV": 4.87, "r2scan_rvv10_gap_without_spin_orbit_coupling_eV": 4.0, "spin_orbit_coupling_included": true, "bare_ionisation_energy_eV": 7.39, "bare_electron_affinity_eV": 2.52}, "film": {"formula": "Dy2O3", "space_group": "Ia-3", "lattice_lengths_A": [10.57, 10.57, 10.57], "face": "(110)", "cells_in_the_ending": 1, "outer_planes_before_relaxing": "DyO₃, Dy₃O₂ at 0.4 Å, O at 0.6 Å, Dy₃O₃ at 2.1 Å", "on_the_relaxed_bare_face": "each element's outermost atom lies at a depth of 0.0 Å for O and 0.2 Å for Dy", "note": "The lattice lengths are the unstrained crystal's, and the bare levels the strained film's.", "hse06_gap_eV": 5.49, "r2scan_rvv10_gap_without_spin_orbit_coupling_eV": 4.43, "spin_orbit_coupling_included": true, "bare_ionisation_energy_eV": 6.08, "bare_electron_affinity_eV": 0.59}, "fit": "1 cell of Dy₂O₃(110) on 4 of LaAlO₃(110), with [1-11] along [1-12], in 80.6 Å² and 240 atoms; the film is strained by +1.0% and +1.0% in the plane and −0.7% along its normal", "values": {"valence_offset_eV": 0.21, "conduction_offset_eV": 0.83, "work_of_separation_J_per_m2": 1.68, "shortest_distance_across_A": 2.19, "interface_dipole_eV": -1.1, "alignment": "staggered (type II), with the lower conduction edge in LaAlO₃ and the higher valence edge in Dy₂O₃"}, "standard_errors": {"work_of_separation_J_per_m2": 0.02, "interface_dipole_eV": 0.1, "shortest_distance_across_A": 0.02}, "definitions": {"valence_offset_eV": "The film's valence edge less the substrate's.", "conduction_offset_eV": "The film's conduction edge less the substrate's.", "work_of_separation_J_per_m2": "The energy to part the interface into two relaxed slabs, with the film still strained.", "shortest_distance_across_A": "The shortest distance between an atom of the substrate and one of the film.", "interface_dipole_eV": "How far joining raises the film's levels against the substrate's, from where a common vacuum level puts them.", "standard_errors": "Rough allowances for tied endings, a field in a slab, charge in r²SCAN's bands or a semimetal's gap on the k-mesh. They aren't statistical, and leave out the method's own error."}, "search": ["the learned potential PET-MAD, with D3's dispersion, relaxed 32 placings of 2 pairs of endings, and has a work of separation of 1.77 J/m² for this one", "LaAlO₃ ends, before relaxing and in one cell of its face, in O, LaAlO at 1.3 Å, O₂ at 2.7 Å (the cut goes through a plane of O₂, and leaves it partly filled, with O)", "Dy₂O₃ ends, before relaxing and in one cell of its face, in DyO₃, Dy₃O₂ at 0.4 Å, O at 0.6 Å, Dy₃O₃ at 2.1 Å", "the potential has no spin, and was given Y in place of Dy"], "other_endings": ["in the same DFT with Dy₂O₃ ending in Dy₃O₃, DyO₃ at 0.4 Å, DyO₃ at 1.9 Å, Dy₃O₂ at 2.2 Å, which ranks 0.04 J/m² behind: valence offset +0.21 eV, conduction offset +0.83 eV, dipole −1.30 eV and work of separation 1.64 J/m², with a bare ionisation energy of 5.88 eV for Dy₂O₃ and Dy–O nearest across (its joined cell's furthest atom, of Dy, moved 0.42 Å)", "another pair of endings ties with the first, in this ranking or in the potential's alone, so its values could have come first"], "bonding": "shortest distance across 2.19 Å (Dy–O, the film's atom first); contacts within 1.17 times their covalent radii and 0.7 Å of both atoms' shortest: Dy–O 5.0 per nm² at 2.19–2.24 Å, O–La 3.7 per nm² at 2.41–2.43 Å", "structure": {"cell_A": [[7.55, 5.338, 0.0], [-7.55, 5.338, 0.0], [0.0, 0.0, 50.4]], "symbols": "O La Al O O O La Al O O O La Al O O O La Al O O O La Al O O O La Al O O O La Al O O O La Al O O O La Al O O O La Al O O O La Al O O O La Al O O O La Al O O O La Al O O O La Al O O O La Al O O O La Al O O O La Al O O O La Al O O O La Al O O O La Al O O O La Al O O O La Al O O O La Al O O O La Al O O O La Al O O O La Al O O O La Al O O Dy O O O Dy Dy O O O Dy O Dy O O Dy Dy O O Dy O Dy O O O Dy Dy O O O Dy O Dy O O Dy Dy O O Dy O Dy O O O Dy Dy O O O Dy O Dy O O Dy Dy O O Dy O Dy O O O Dy Dy O O O Dy O Dy O O Dy Dy O O Dy O Dy O O O Dy Dy O O O Dy O Dy O O Dy Dy O O Dy O", "substrate_atoms": 140, "positions_from_the_learned_potential_A": [[5.66, 4.32, 6.7], [3.78, 5.28, 7.67], [-1.89, 8.16, 7.78], [-3.77, 7.87, 7.6], [-1.89, 6.62, 8.91], [-1.89, 9.23, 9.23], [-3.78, 7.99, 10.41], [5.66, 5.34, 10.39], [3.78, 5.36, 10.39], [5.66, 4.06, 11.79], [-1.89, 6.72, 11.68], [-3.77, 5.34, 13.06], [-1.89, 8.01, 13.06], [-3.77, 8.01, 13.06], [-1.89, 6.67, 14.4], [5.66, 4.0, 14.4], [-3.77, 8.01, 15.73], [-1.89, 5.34, 15.73], [-3.77, 5.34, 15.73], [-1.89, 9.34, 17.07], [-1.89, 6.67, 17.07], [-3.77, 5.34, 18.4], [-1.89, 8.01, 18.4], [-3.77, 8.01, 18.4], [-1.88, 6.74, 19.81], [5.62, 4.07, 19.66], [-3.78, 7.95, 21.0], [-1.87, 5.32, 21.11], [-3.77, 5.37, 21.08], [-1.95, 9.19, 22.2], [-1.84, 6.51, 22.65], [-3.78, 5.34, 24.07], [-1.92, 8.12, 23.61], [-3.78, 7.83, 23.75], [5.53, 4.19, 24.82], [1.89, 4.32, 6.7], [0.0, 5.28, 7.67], [1.89, 2.82, 7.78], [0.0, 2.53, 7.6], [-5.66, 6.62, 8.91], [1.89, 3.9, 9.23], [-0.0, 2.65, 10.41], [1.89, 5.34, 10.39], [0.0, 5.36, 10.39], [1.89, 4.06, 11.79], [1.89, 1.38, 11.68], [0.0, 0.0, 13.06], [1.89, 2.67, 13.06], [0.0, 2.67, 13.06], [1.89, 1.33, 14.4], [1.89, 4.0, 14.4], [-0.0, 2.67, 15.73], [-5.66, 5.34, 15.73], [0.0, 0.0, 15.73], [1.89, 4.0, 17.07], [1.89, 1.33, 17.07], [0.0, 0.0, 18.4], [1.89, 2.67, 18.4], [-0.0, 2.67, 18.4], [1.89, 1.39, 19.81], [1.92, 4.07, 19.65], [0.01, 2.63, 21.04], [-5.68, 5.32, 21.13], [0.01, 10.65, 20.96], [1.94, 3.85, 22.19], [-5.72, 6.5, 22.65], [0.02, 10.62, 24.35], [1.89, 2.77, 23.6], [0.05, 2.58, 23.86], [1.97, 4.22, 24.77], [-5.66, 4.32, 6.7], [0.0, 10.61, 7.67], [1.89, 8.16, 7.78], [0.0, 7.87, 7.6], [1.89, 6.62, 8.91], [1.89, 9.23, 9.23], [-0.0, 7.99, 10.41], [-5.66, 5.34, 10.39], [0.0, 0.02, 10.39], [-5.66, 4.06, 11.79], [1.89, 6.72, 11.68], [0.0, 5.34, 13.06], [1.89, 8.01, 13.06], [-0.0, 8.01, 13.06], [1.89, 6.67, 14.4], [-5.66, 4.0, 14.4], [0.0, 8.01, 15.73], [1.89, 5.34, 15.73], [0.0, 5.34, 15.73], [1.89, 9.34, 17.07], [1.89, 6.67, 17.07], [0.0, 5.34, 18.4], [1.89, 8.01, 18.4], [0.0, 8.01, 18.4], [1.88, 6.73, 19.8], [-5.62, 4.06, 19.66], [-0.01, 8.01, 21.04], [1.85, 5.33, 21.07], [-0.0, 5.32, 20.99], [1.88, 9.17, 22.21], [1.76, 6.51, 22.64], [-0.04, 5.37, 24.12], [1.89, 8.08, 23.59], [-0.05, 7.97, 23.87], [-5.59, 4.01, 24.86], [-1.89, 4.32, 6.7], [-3.77, 5.28, 7.67], [-1.89, 2.82, 7.78], [3.78, 7.87, 7.6], [5.66, 6.62, 8.91], [-1.89, 3.9, 9.23], [3.77, 7.99, 10.41], [-1.89, 5.34, 10.39], [-3.77, 5.36, 10.39], [-1.89, 4.06, 11.79], [-1.89, 1.38, 11.68], [3.77, 5.34, 13.06], [-1.89, 2.67, 13.06], [3.77, 8.01, 13.06], [5.66, 6.67, 14.4], [-1.89, 4.0, 14.4], [3.77, 8.01, 15.73], [5.66, 5.34, 15.73], [3.77, 5.34, 15.73], [-1.89, 4.0, 17.07], [5.66, 6.67, 17.07], [3.77, 5.34, 18.4], [-1.89, 2.67, 18.4], [3.77, 8.01, 18.4], [-1.88, 1.4, 19.81], [-1.92, 4.08, 19.64], [-3.78, 2.73, 20.98], [5.7, 5.33, 21.09], [3.77, 5.44, 21.12], [-1.86, 3.81, 22.17], [5.8, 6.47, 22.65], [3.77, 5.32, 23.61], [-1.85, 2.73, 23.57], [3.79, 7.77, 23.66], [-1.92, 4.06, 24.76], [3.39, 6.51, 43.63], [-5.51, 5.71, 43.66], [-1.91, 4.99, 43.7], [1.6, 7.8, 43.59], [-0.06, 6.26, 43.43], [-0.04, 0.89, 43.43], [-1.6, 7.76, 43.29], [1.94, 5.03, 43.35], [5.41, 5.59, 43.47], [-3.48, 6.51, 43.27], [-0.11, 2.54, 42.08], [-5.47, 3.96, 42.07], [3.9, 7.77, 41.95], [3.57, 2.88, 41.8], [5.57, 3.94, 41.83], [-1.92, 3.93, 41.77], [0.09, 10.34, 41.66], [-0.2, 5.4, 41.43], [1.62, 3.92, 41.48], [-3.68, 5.32, 41.42], [-0.31, 1.27, 40.06], [-1.7, 7.8, 40.02], [1.76, 8.26, 40.05], [5.3, 5.35, 39.93], [3.73, 6.96, 39.85], [-3.8, 6.98, 39.86], [2.18, 5.34, 39.79], [-1.83, 2.87, 39.7], [1.6, 2.43, 39.68], [0.2, 6.65, 39.63], [-3.91, 5.34, 38.32], [-1.68, 9.29, 38.24], [0.13, 0.11, 38.24], [-0.2, 5.01, 38.1], [1.84, 9.3, 38.01], [1.84, 3.96, 38.01], [3.88, 2.91, 37.92], [3.56, 7.81, 37.78], [-2.18, 3.97, 37.77], [0.05, 7.91, 37.69], [-4.07, 6.63, 36.39], [2.08, 5.47, 36.32], [5.54, 5.02, 36.31], [1.52, 2.58, 36.22], [-0.05, 0.95, 36.15], [-0.05, 6.28, 36.15], [-1.61, 2.57, 36.08], [-5.63, 5.03, 35.99], [-2.17, 5.47, 35.99], [3.98, 6.63, 35.92], [-0.14, 7.91, 34.62], [2.09, 3.97, 34.53], [-3.65, 7.81, 34.53], [-3.98, 2.91, 34.39], [-1.93, 3.96, 34.3], [-1.93, 9.3, 34.3], [0.11, 5.01, 34.21], [7.34, 5.45, 34.07], [1.59, 9.29, 34.06], [3.82, 5.34, 33.98], [-0.29, 6.63, 32.68], [-1.69, 2.44, 32.61], [1.76, 2.89, 32.6], [-2.25, 5.34, 32.51], [-3.82, 6.96, 32.44], [3.73, 6.98, 32.44], [-5.39, 5.34, 32.38], [-1.85, 8.23, 32.28], [1.6, 7.79, 32.28], [0.2, 1.29, 32.21], [3.66, 5.34, 30.92], [-1.67, 3.96, 30.81], [0.12, 5.45, 30.82], [-0.21, 10.35, 30.66], [1.84, 3.97, 30.61], [1.83, 9.3, 30.58], [-3.67, 2.94, 30.51], [-3.99, 7.8, 30.36], [5.36, 3.97, 30.39], [0.06, 2.56, 30.26], [3.47, 6.68, 28.95], [-5.48, 5.45, 28.82], [-1.98, 5.05, 28.86], [1.5, 7.93, 28.81], [-0.04, 6.3, 28.69], [-0.05, 0.93, 28.65], [-1.6, 7.9, 28.66], [1.9, 5.08, 28.63], [5.37, 5.47, 28.56], [-3.59, 6.63, 28.44], [-0.14, 2.59, 27.25], [-5.4, 3.97, 27.09], [3.89, 7.87, 27.17], [3.56, 3.01, 27.16], [5.54, 3.96, 27.03], [-1.96, 3.89, 26.95], [0.04, 10.24, 26.69], [-0.09, 5.47, 26.5], [1.57, 3.84, 26.88], [-3.72, 5.38, 26.47]], "relaxed_positions_A": [[5.66, 4.32, 6.7], [3.78, 5.28, 7.67], [-1.89, 8.16, 7.78], [-3.77, 7.87, 7.6], [-1.89, 6.62, 8.91], [-1.89, 9.23, 9.23], [-3.78, 7.99, 10.41], [5.66, 5.34, 10.39], [3.78, 5.36, 10.39], [5.66, 4.06, 11.79], [-1.89, 6.72, 11.68], [-3.77, 5.34, 13.06], [-1.89, 8.01, 13.06], [-3.77, 8.01, 13.06], [-1.89, 6.67, 14.4], [5.66, 4.0, 14.4], [-3.77, 8.01, 15.73], [-1.89, 5.34, 15.73], [-3.77, 5.34, 15.73], [-1.89, 9.34, 17.07], [-1.89, 6.67, 17.07], [-3.77, 5.34, 18.4], [-1.89, 8.01, 18.4], [-3.77, 8.01, 18.4], [-1.88, 6.74, 19.83], [5.62, 4.08, 19.67], [-3.78, 7.94, 21.02], [-1.87, 5.32, 21.12], [-3.77, 5.38, 21.11], [-1.95, 9.19, 22.22], [-1.83, 6.52, 22.67], [-3.78, 5.33, 24.05], [-1.92, 8.12, 23.63], [-3.79, 7.82, 23.76], [5.53, 4.19, 24.83], [1.89, 4.32, 6.7], [0.0, 5.28, 7.67], [1.89, 2.82, 7.78], [0.0, 2.53, 7.6], [-5.66, 6.62, 8.91], [1.89, 3.9, 9.23], [-0.0, 2.65, 10.41], [1.89, 5.34, 10.39], [0.0, 5.36, 10.39], [1.89, 4.06, 11.79], [1.89, 1.38, 11.68], [0.0, 0.0, 13.06], [1.89, 2.67, 13.06], [0.0, 2.67, 13.06], [1.89, 1.33, 14.4], [1.89, 4.0, 14.4], [0.0, 2.67, 15.73], [-5.66, 5.34, 15.73], [0.0, 0.0, 15.73], [1.89, 4.0, 17.07], [1.89, 1.33, 17.07], [0.0, 0.0, 18.4], [1.89, 2.67, 18.4], [0.0, 2.67, 18.4], [1.89, 1.4, 19.82], [1.93, 4.08, 19.66], [0.01, 2.62, 21.07], [-5.68, 5.32, 21.14], [0.01, 10.64, 20.98], [1.93, 3.86, 22.21], [-5.73, 6.51, 22.66], [0.02, 10.62, 24.32], [1.89, 2.78, 23.62], [0.05, 2.59, 23.89], [1.98, 4.24, 24.78], [-5.66, 4.32, 6.7], [0.0, 10.61, 7.67], [1.89, 8.16, 7.78], [0.0, 7.87, 7.6], [1.89, 6.62, 8.91], [1.89, 9.23, 9.23], [-0.0, 7.99, 10.41], [-5.66, 5.34, 10.39], [0.0, 0.02, 10.39], [-5.66, 4.06, 11.79], [1.89, 6.72, 11.68], [0.0, 5.34, 13.06], [1.89, 8.01, 13.06], [0.0, 8.01, 13.06], [1.89, 6.67, 14.4], [-5.66, 4.0, 14.4], [0.0, 8.01, 15.73], [1.89, 5.34, 15.73], [0.0, 5.34, 15.73], [1.89, 9.34, 17.07], [1.89, 6.67, 17.07], [0.0, 5.34, 18.4], [1.89, 8.01, 18.4], [0.0, 8.01, 18.4], [1.88, 6.74, 19.82], [-5.62, 4.06, 19.67], [-0.0, 8.0, 21.07], [1.85, 5.33, 21.07], [-0.01, 5.32, 21.01], [1.88, 9.18, 22.24], [1.76, 6.52, 22.64], [-0.04, 5.37, 24.11], [1.89, 8.08, 23.61], [-0.05, 7.97, 23.87], [-5.59, 4.01, 24.88], [-1.89, 4.32, 6.7], [-3.77, 5.28, 7.67], [-1.89, 2.82, 7.78], [3.78, 7.87, 7.6], [5.66, 6.62, 8.91], [-1.89, 3.9, 9.23], [3.77, 7.99, 10.41], [-1.89, 5.34, 10.39], [-3.77, 5.36, 10.39], [-1.89, 4.06, 11.79], [-1.89, 1.38, 11.68], [3.77, 5.34, 13.06], [-1.89, 2.67, 13.06], [3.77, 8.01, 13.06], [5.66, 6.67, 14.4], [-1.89, 4.0, 14.4], [3.77, 8.01, 15.73], [5.66, 5.34, 15.73], [3.77, 5.34, 15.73], [-1.89, 4.0, 17.07], [5.66, 6.67, 17.07], [3.77, 5.34, 18.4], [-1.89, 2.67, 18.4], [3.77, 8.01, 18.4], [-1.88, 1.4, 19.82], [-1.92, 4.08, 19.66], [-3.77, 2.72, 21.0], [5.7, 5.33, 21.09], [3.77, 5.44, 21.13], [-1.86, 3.82, 22.2], [5.81, 6.49, 22.66], [3.77, 5.31, 23.6], [-1.86, 2.73, 23.6], [3.79, 7.77, 23.68], [-1.92, 4.07, 24.78], [3.39, 6.55, 43.62], [-5.51, 5.74, 43.65], [-1.92, 5.02, 43.69], [1.6, 7.83, 43.58], [-0.07, 6.29, 43.43], [-0.04, 0.93, 43.42], [-1.6, 7.79, 43.28], [1.94, 5.06, 43.34], [5.4, 5.63, 43.46], [-3.48, 6.55, 43.26], [-0.11, 2.57, 42.08], [-5.48, 3.99, 42.06], [3.89, 7.81, 41.94], [3.57, 2.91, 41.79], [5.56, 3.97, 41.82], [-1.92, 3.96, 41.76], [0.08, 10.37, 41.66], [-0.2, 5.43, 41.42], [1.62, 3.95, 41.48], [-3.68, 5.36, 41.41], [-0.31, 1.31, 40.05], [-1.7, 7.83, 40.01], [1.76, 8.3, 40.04], [5.29, 5.38, 39.92], [3.73, 7.0, 39.84], [-3.8, 7.01, 39.85], [2.17, 5.38, 39.78], [-1.84, 2.91, 39.69], [1.6, 2.46, 39.68], [0.2, 6.68, 39.62], [-3.91, 5.38, 38.31], [-1.68, 9.32, 38.23], [0.12, 0.14, 38.23], [-0.2, 5.04, 38.09], [1.84, 9.33, 38.0], [1.84, 3.99, 38.0], [3.88, 2.95, 37.91], [3.56, 7.84, 37.77], [-2.18, 4.0, 37.76], [0.04, 7.94, 37.68], [-4.07, 6.66, 36.38], [2.08, 5.51, 36.31], [5.54, 5.06, 36.3], [1.52, 2.61, 36.21], [-0.05, 0.99, 36.14], [-0.05, 6.31, 36.14], [-1.61, 2.61, 36.07], [-5.63, 5.06, 35.99], [-2.17, 5.51, 35.98], [3.97, 6.66, 35.91], [-0.14, 7.95, 34.61], [2.09, 4.0, 34.52], [-3.65, 7.84, 34.52], [-3.98, 2.94, 34.38], [-1.93, 3.99, 34.29], [-1.93, 9.33, 34.29], [0.11, 5.04, 34.2], [7.33, 5.48, 34.06], [1.59, 9.32, 34.05], [3.82, 5.38, 33.97], [-0.29, 6.66, 32.67], [-1.7, 2.48, 32.6], [1.76, 2.92, 32.59], [-2.26, 5.37, 32.5], [-3.82, 7.0, 32.44], [3.73, 7.01, 32.43], [-5.39, 5.38, 32.37], [-1.86, 8.26, 32.28], [1.6, 7.82, 32.27], [0.2, 1.33, 32.2], [3.65, 5.37, 30.92], [-1.67, 3.99, 30.81], [0.11, 5.48, 30.81], [-0.21, 10.38, 30.66], [1.84, 4.0, 30.61], [1.82, 9.34, 30.58], [-3.67, 2.97, 30.51], [-3.99, 7.83, 30.36], [5.35, 4.0, 30.39], [0.05, 2.6, 30.26], [3.46, 6.71, 28.97], [-5.48, 5.5, 28.83], [-1.99, 5.1, 28.87], [1.5, 7.96, 28.81], [-0.03, 6.34, 28.69], [-0.05, 0.96, 28.66], [-1.6, 7.95, 28.67], [1.9, 5.12, 28.64], [5.36, 5.52, 28.57], [-3.59, 6.67, 28.44], [-0.14, 2.65, 27.3], [-5.4, 4.02, 27.11], [3.89, 7.93, 27.21], [3.56, 3.07, 27.2], [5.55, 4.0, 27.06], [-1.96, 3.93, 26.97], [0.05, 10.29, 26.7], [-0.09, 5.51, 26.52], [1.56, 3.89, 26.9], [-3.72, 5.42, 26.48]], "largest_force_eV_per_A": 0.048}, "notes_on_the_results": {"warnings": ["LaAlO₃'s bare levels, and so the dipole, are those of its partly filled plane, and may be far from a real surface's. So may the line-up, where the crystals hardly bond."]}, "run_times": ["structure search with the learned potential PET-MAD and D3 (240 atoms): 687 s on 16 vCPUs (AMD EPYC).", "r²SCAN+rVV10 potentials and edges of a bulk crystal in our DFT code, 2 runs (5 to 40 atoms): 4 to 9 s each on 16 vCPUs (AMD EPYC).", "HSE06 band edges of a bulk crystal in our DFT code (5 atoms): 5 s on 16 vCPUs (AMD EPYC).", "HSE06 band edges of a bulk crystal in our DFT code (40 atoms): 116 s on 60 vCPUs (AMD EPYC).", "r²SCAN+rVV10 relaxation of a slab in our DFT code, 5 runs (100 to 240 atoms): 42 to 619 s each on 16 vCPUs (AMD EPYC, Intel Xeon).", "r²SCAN+rVV10 single point of a slab in our DFT code, 2 runs (240 atoms): 222 to 797 s each on 60 vCPUs (Intel Xeon).", "r²SCAN+rVV10 single point of a slab in our DFT code, 3 runs (100 to 140 atoms): 68 to 275 s each on 16 vCPUs (AMD EPYC, Intel Xeon)."]}